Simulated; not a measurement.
{"series": "Selective deposition: Ru(EtCp)₂ [bis(ethylcyclopentadienyl)ruthenium] on a layer of HBpin [pinacolborane] on each surface", "what_changes": "the surface", "about": "These values are gathered from the members' own records, and the series may have further members that aren't given here. A pair of members is compared in the methods that have both. The methods disagree on it if two put it in opposite orders, each by more than any stated margin, and it's otherwise too close to tell if one is within that margin. Signs are counted likewise. A percentage is null where the mean size is within the margin. Agreement between methods doesn't show that they're right.", "quantities": [{"quantity": "the whole precursor's adsorption energy on the full layer, in eV", "methods_and_checks": ["Plane-wave PAW DFT on slabs in the DFT code. Learned potentials proposed the structures, r²SCAN+rVV10 converged them, and any other method is a single point on those. Energies have no zero-point terms. Each member has the fastest of its searched reactions, by transition-state theory at 250 °C and 10 Pa, so the sort can change along the series. A product can fall back until its by-product leaves, or until a further step uses it up, which is assumed to take a second. An H atom that splits off an arriving molecule on a metal is assumed not to return. The layer is one packing in a small periodic cell, on an ideal slab, and a missing molecule repeats in every cell. A real layer has a range of gaps, and boundaries and dirt, and can spread aside to make room. A co-reactant can also change it, as by hydrolysing a silane's remaining ligands. So these numbers don't say whether a real film grows. No barrier in a layer has been checked against a measurement. Forty cases on layers were searched again, from another seed and with twice the effort. In r²SCAN+rVV10, 76 bound states moved by 0.06 eV on average (5% of the binding), and three were lower by 0.2 to 0.9 eV. 126 reactions' tops moved by 0.15 eV (13% of their mean distance from the gas's level): 12 were lower by 0.2 to 1.3 eV, and 14 higher by 0.2 to 1.0. So the fastest rate at 250 °C moved over a hundredfold on 17 of 75 faces. Both searches share their potentials and their rules for sites, and can miss the same path. These are calculated steps on ideal slabs, and no forecast of whether or where a film grows, even where the methods agree. A rule that we built on such steps called 22 of 50 published cases of selective deposition rightly (44%), where always saying “no selectivity” gets 25."], "members": [{"member": "amorphous Si₃N₄ with 4.3 NH₂ and 4.3 NH per nm²", "r²SCAN+rVV10": -0.74, "rev-vdW-DF2": -0.65, "optB88-vdW": -0.98, "HSE06-D3(BJ)": -0.78, "ωB97M-V": -0.9}]}, {"quantity": "the energy of the fastest reaction's top on the full layer, from the reactants, in eV"}, {"quantity": "the whole precursor's adsorption energy on the layer with one molecule missing, in eV", "methods_and_checks": ["Plane-wave PAW DFT on slabs in the DFT code. Learned potentials proposed the structures, r²SCAN+rVV10 converged them, and any other method is a single point on those. Energies have no zero-point terms. Each member has the fastest of its searched reactions, by transition-state theory at 250 °C and 10 Pa, so the sort can change along the series. A product can fall back until its by-product leaves, or until a further step uses it up, which is assumed to take a second. An H atom that splits off an arriving molecule on a metal is assumed not to return. The layer is one packing in a small periodic cell, on an ideal slab, and a missing molecule repeats in every cell. A real layer has a range of gaps, and boundaries and dirt, and can spread aside to make room. A co-reactant can also change it, as by hydrolysing a silane's remaining ligands. So these numbers don't say whether a real film grows. No barrier in a layer has been checked against a measurement. Forty cases on layers were searched again, from another seed and with twice the effort. In r²SCAN+rVV10, 76 bound states moved by 0.06 eV on average (5% of the binding), and three were lower by 0.2 to 0.9 eV. 126 reactions' tops moved by 0.15 eV (13% of their mean distance from the gas's level): 12 were lower by 0.2 to 1.3 eV, and 14 higher by 0.2 to 1.0. So the fastest rate at 250 °C moved over a hundredfold on 17 of 75 faces. Both searches share their potentials and their rules for sites, and can miss the same path. These are calculated steps on ideal slabs, and no forecast of whether or where a film grows, even where the methods agree. A rule that we built on such steps called 22 of 50 published cases of selective deposition rightly (44%), where always saying “no selectivity” gets 25."], "members": [{"member": "amorphous Si₃N₄ with 4.3 NH₂ and 4.3 NH per nm²", "r²SCAN+rVV10": -1.12, "rev-vdW-DF2": -1.05, "optB88-vdW": -1.49, "HSE06-D3(BJ)": -1.25, "ωB97M-V": -1.3}]}, {"quantity": "the energy of the fastest reaction's top on the layer with one molecule missing, from the reactants, in eV"}]}